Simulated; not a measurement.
{"material": "Pmn2₁ Cu₃PSe₄(110) on Pmc2₁ ScAlN₂(010) [wurtzite (10-10)]", "family": "junctions of semiconductors and insulators", "design": {"substrate": "ScAlN2", "film": "Cu3PSe4", "fit": 1}, "method": "One abrupt interface between two stoichiometric slabs in vacuum, at 0 K, with the film strained to the substrate. Indices are on the axes of each space group's standard setting. Each crystal was relaxed beforehand in r²SCAN+rVV10 in VASP. The learned potential PET-MAD ranked its faces and endings, and with D3 chose the arrangement, and but for magnetic metals and some other magnets set the film's thinning and inner displacements and each slab's far face, which DFT holds as they are. r²SCAN+rVV10 in our DFT code (PAW, 480 eV, dipole correction) relaxed up to 6 Å on each side of the interface, and the same atoms of each slab alone, for up to three pairs of endings. The values are those of the pair with the highest work of separation less the cost of its two cuts, which is the potential's less what the bare slabs gain in DFT. Band edges are those of the unstrained bulk crystals in HSE06, plus any spin–orbit shift from r²SCAN in VASP, lined up by the atoms' potentials in each slab's middle, and followed to the interface along any field there.", "check_against_measurements": {"summary": "The valence offsets were compared with published measurements on 103 pairs, whatever face was measured, and the conduction offsets on 40, many of them derived from measured gaps. They were 0.91 and 0.93 eV off (root mean square). Half of the valence offsets were within 0.38 eV, but 19 missed by over 1 eV, and the worst by 3.9 eV. Sorted afterwards, those with a face that is said to be made neutral by a partly filled plane, or with a warning of a field, did no better than predicting no change, and those with a gap of over 6 eV were about 1.2 eV off. The work and the dipole are unchecked. About a fifth of the library was added after this comparison: most of its magnets, ordered alloys and semimetals, every crystal of over 24 atoms, and those with Pr, Nd or a noble gas.", "properties": {"valence offset": {"bar": "missed, with a mean error in a change of 0.92 eV, against a bar of 0.35 and 1.76 for predicting no change", "least_change_taken_as_resolved": "0.95 eV"}, "conduction offset": {"bar": "missed, with a mean error in a change of 0.70 eV, against a bar of 0.35 and 1.42 for predicting no change", "least_change_taken_as_resolved": "0.95 eV"}}}, "warnings": ["Under this face, ScAlN₂'s ordered cell has planes with unlike shares of Sc and Al, where a random alloy's are alike. So its bare levels and the values belong to this ordering and ending, and needn't be the alloy's.", "ScAlN₂ is a small ordered cell, which stands for a crystal whose mixed atoms are usually disordered. Its gap and band edges may differ from a random one's by a few tenths of an eV.", "Nothing tests how far the two crystals would react in time, or whether this interface could be grown. Other faces, endings or oxygen contents can give very different values."], "caution": "Some of these results are doubtful; see the notes after them.", "substrate": {"formula": "ScAlN2", "space_group": "Pmc2_1", "lattice_lengths_A": [3.322, 5.916, 4.934], "face": "(010)", "cells_in_the_ending": 1, "outer_planes_before_relaxing": "ScN, AlN at 1.0 Å, AlN at 2.8 Å", "on_the_relaxed_bare_face": "each element's outermost atom lies at a depth of 0.0 Å for Sc, 0.1 Å for N and 0.9 Å for Al", "hse06_gap_eV": 4.21, "r2scan_rvv10_gap_without_spin_orbit_coupling_eV": 3.37, "spin_orbit_coupling_included": false, "bare_ionisation_energy_eV": 4.48, "bare_electron_affinity_eV": 0.27}, "film": {"formula": "Cu3PSe4", "space_group": "Pmn2_1", "lattice_lengths_A": [7.638, 6.639, 6.357], "face": "(110)", "cells_in_the_ending": 1, "outer_planes_before_relaxing": "CuSe, CuSe at 0.4 Å, CuSe at 1.2 Å, PSe at 1.7 Å", "on_the_relaxed_bare_face": "each element's outermost atom lies at a depth of 0.0 Å for Se, 0.8 Å for Cu and 1.6 Å for P", "note": "The lattice lengths are the unstrained crystal's, and the bare levels the strained film's.", "hse06_gap_eV": 1.07, "r2scan_rvv10_gap_without_spin_orbit_coupling_eV": 0.37, "spin_orbit_coupling_included": true, "bare_ionisation_energy_eV": 5.17, "bare_electron_affinity_eV": 4.1}, "fit": "1 cell of Cu₃PSe₄(110) on 4 of ScAlN₂(010), with [001] along [100], in 65.6 Å² and 208 atoms; the film is strained by +4.5% and −2.5% in the plane and −0.4% along its normal", "values": {"valence_offset_eV": 1.23, "conduction_offset_eV": -1.91, "work_of_separation_J_per_m2": 1.19, "shortest_distance_across_A": 1.93, "interface_dipole_eV": 1.92, "alignment": "straddling (type I), with the lower conduction edge in Cu₃PSe₄ and the higher valence edge in Cu₃PSe₄"}, "standard_errors": {}, "definitions": {"valence_offset_eV": "The film's valence edge less the substrate's.", "conduction_offset_eV": "The film's conduction edge less the substrate's.", "work_of_separation_J_per_m2": "The energy to part the interface into two relaxed slabs, with the film still strained.", "shortest_distance_across_A": "The shortest distance between an atom of the substrate and one of the film.", "interface_dipole_eV": "How far joining raises the film's levels against the substrate's, from where a common vacuum level puts them."}, "search": ["the learned potential PET-MAD, with D3's dispersion, relaxed 32 placings, and has a work of separation of 1.22 J/m² for this one", "ScAlN₂ ends, before relaxing and in one cell of its face, in ScN, AlN at 1.0 Å, AlN at 2.8 Å", "Cu₃PSe₄ ends, before relaxing and in one cell of its face, in CuSe, CuSe at 0.4 Å, CuSe at 1.2 Å, PSe at 1.7 Å", "ScAlN₂'s indices are on its ordered cell's axes, and its (010) is the (10-10) face of its parent wurtzite"], "other_endings": [], "bonding": "shortest distance across 1.93 Å (Se–N, the film's atom first); contacts within 1.17 times their covalent radii and 0.7 Å of both atoms' shortest: Se–N 1.5 per nm² at 1.93 Å, Cu–N 1.5 per nm² at 1.95 Å, Se–Sc 3.1 per nm² at 2.73–2.98 Å", "structure": {"cell_A": [[6.643, 0.0, 0.0], [0.0, 9.868, 0.0], [0.0, 0.0, 60.48]], "symbols": "Sc N Al N N Al N Sc Sc N Al N N Al N Sc Sc N Al N N Al N Sc Sc N Al N N Al N Sc Sc N Al N N Al N Sc Sc N Al N N Al N Sc Sc N Al N N Al N Sc Sc N Al N N Al N Sc Sc N Al N N Al N Sc Sc N Al N N Al N Sc Sc N Al N N Al N Sc Sc N Al N N Al N Sc Sc N Al N N Al N Sc Sc N Al N N Al N Sc Sc N Al N N Al N Sc Sc N Al N N Al N Sc Cu Se Se Cu Cu Se P Se Se P Se Cu Cu Se Se Cu Cu Se Se Cu Cu Se P Se Se P Se Cu Cu Se Se Cu Cu Se Se Cu Cu Se P Se Se P Se Cu Cu Se Se Cu Cu Se Se Cu Cu Se P Se Se P Se Cu Cu Se Se Cu Cu Se Se Cu Cu Se P Se Se P Se Cu Cu Se Se Cu", "substrate_atoms": 128, "positions_from_the_learned_potential_A": [[6.64, 9.84, 6.57], [6.64, 2.86, 6.59], [1.65, 2.43, 7.43], [1.65, 0.51, 7.57], [1.66, 2.97, 9.24], [1.66, 4.84, 9.36], [6.64, 0.31, 10.27], [6.64, 2.47, 10.32], [0.0, 0.0, 12.38], [0.0, 2.77, 12.43], [1.66, 2.38, 13.36], [1.66, 0.5, 13.48], [1.66, 2.96, 15.13], [1.66, 4.84, 15.25], [0.0, 0.31, 16.18], [0.0, 2.47, 16.22], [0.0, 0.0, 18.3], [0.0, 2.77, 18.35], [1.66, 2.38, 19.27], [1.66, 0.5, 19.39], [1.66, 2.96, 21.05], [1.66, 4.84, 21.16], [0.0, 0.31, 22.09], [0.0, 2.47, 22.14], [6.64, 0.01, 24.2], [6.64, 2.76, 24.26], [1.67, 2.37, 25.18], [1.67, 0.49, 25.26], [1.66, 2.95, 26.96], [1.64, 4.85, 27.0], [0.02, 0.49, 27.92], [0.02, 2.62, 28.1], [6.64, 4.9, 6.57], [6.64, 7.8, 6.59], [1.65, 7.37, 7.43], [1.65, 5.45, 7.57], [1.66, 7.9, 9.24], [1.66, 9.78, 9.36], [6.64, 5.24, 10.27], [6.64, 7.41, 10.32], [0.0, 4.94, 12.38], [0.0, 7.71, 12.43], [1.66, 7.31, 13.36], [1.66, 5.43, 13.48], [1.66, 7.9, 15.13], [1.66, 9.78, 15.25], [0.0, 5.24, 16.18], [0.0, 7.4, 16.22], [0.0, 4.94, 18.3], [0.0, 7.71, 18.35], [1.66, 7.31, 19.27], [1.66, 5.43, 19.39], [1.66, 7.9, 21.05], [1.66, 9.78, 21.16], [0.0, 5.24, 22.09], [0.0, 7.4, 22.14], [0.0, 4.93, 24.19], [0.0, 7.73, 24.26], [1.67, 7.33, 25.16], [1.67, 5.44, 25.24], [1.67, 7.9, 26.96], [1.63, 9.82, 27.03], [0.02, 5.2, 27.89], [0.04, 7.24, 28.03], [3.32, 9.84, 6.57], [3.32, 2.86, 6.59], [4.98, 2.43, 7.43], [4.98, 0.51, 7.57], [4.98, 2.97, 9.24], [4.98, 4.84, 9.36], [3.32, 0.31, 10.27], [3.32, 2.47, 10.32], [3.32, 0.0, 12.38], [3.32, 2.77, 12.43], [4.98, 2.38, 13.36], [4.98, 0.5, 13.48], [4.98, 2.96, 15.13], [4.98, 4.84, 15.25], [3.32, 0.31, 16.18], [3.32, 2.47, 16.22], [3.32, 0.0, 18.3], [3.32, 2.77, 18.35], [4.98, 2.38, 19.27], [4.98, 0.5, 19.39], [4.98, 2.96, 21.05], [4.98, 4.84, 21.16], [3.32, 0.31, 22.09], [3.32, 2.47, 22.14], [3.34, 0.0, 24.2], [3.33, 2.76, 24.27], [4.99, 2.36, 25.19], [4.98, 0.48, 25.31], [5.0, 2.95, 26.97], [5.02, 4.86, 27.02], [3.32, 0.51, 27.92], [3.34, 2.83, 28.1], [3.32, 4.9, 6.57], [3.32, 7.8, 6.59], [4.98, 7.37, 7.43], [4.98, 5.45, 7.57], [4.98, 7.9, 9.24], [4.98, 9.78, 9.36], [3.32, 5.24, 10.27], [3.32, 7.41, 10.32], [3.32, 4.94, 12.38], [3.32, 7.71, 12.43], [4.98, 7.31, 13.36], [4.98, 5.43, 13.48], [4.98, 7.9, 15.13], [4.98, 9.78, 15.25], [3.32, 5.24, 16.18], [3.32, 7.4, 16.22], [3.32, 4.94, 18.3], [3.32, 7.71, 18.35], [4.98, 7.31, 19.27], [4.98, 5.43, 19.39], [4.98, 7.9, 21.05], [4.98, 9.78, 21.16], [3.32, 5.24, 22.09], [3.32, 7.4, 22.14], [3.33, 4.93, 24.19], [3.34, 7.72, 24.26], [4.99, 7.34, 25.19], [4.99, 5.46, 25.26], [4.99, 7.9, 27.02], [5.03, 9.82, 27.11], [3.32, 5.13, 27.88], [3.32, 7.21, 27.99], [5.07, 6.28, 53.12], [0.62, 5.9, 53.91], [3.93, 8.33, 53.46], [1.75, 7.69, 52.89], [5.16, 2.73, 51.8], [0.64, 2.55, 52.74], [1.43, 4.58, 52.31], [3.74, 4.43, 52.58], [0.38, 9.0, 51.52], [4.73, 8.86, 51.46], [3.85, 1.02, 50.95], [1.47, 1.19, 50.99], [4.86, 5.22, 50.55], [0.64, 5.29, 50.28], [3.95, 7.41, 49.9], [1.51, 7.54, 49.95], [4.82, 1.79, 48.89], [0.58, 1.75, 48.89], [3.95, 4.01, 48.56], [1.54, 3.91, 48.54], [4.87, 8.21, 47.82], [0.63, 8.2, 47.7], [1.44, 0.41, 47.3], [3.74, 0.38, 47.25], [0.42, 4.7, 46.58], [4.76, 4.68, 46.53], [3.95, 6.75, 46.13], [1.54, 6.75, 46.01], [4.87, 1.18, 45.27], [0.63, 1.08, 45.27], [3.9, 3.34, 44.93], [1.45, 3.32, 44.91], [4.77, 7.38, 43.94], [0.58, 7.37, 43.91], [3.95, 9.63, 43.57], [1.54, 9.53, 43.55], [4.87, 3.96, 42.83], [0.63, 3.95, 42.71], [1.44, 6.03, 42.31], [3.74, 6.0, 42.26], [0.42, 0.46, 41.59], [4.76, 0.43, 41.55], [3.95, 2.51, 41.14], [1.54, 2.5, 41.02], [4.87, 6.8, 40.29], [0.63, 6.7, 40.28], [3.9, 8.96, 39.95], [1.45, 8.94, 39.92], [4.77, 3.14, 38.95], [0.58, 3.12, 38.92], [3.95, 5.38, 38.58], [1.54, 5.28, 38.56], [4.87, 9.58, 37.84], [0.63, 9.57, 37.73], [1.44, 1.78, 37.32], [3.74, 1.76, 37.27], [0.42, 6.08, 36.6], [4.76, 6.05, 36.56], [3.95, 8.13, 36.15], [1.54, 8.12, 36.03], [4.87, 2.55, 35.3], [0.63, 2.45, 35.29], [3.9, 4.69, 34.92], [1.49, 4.66, 34.97], [4.68, 8.72, 33.87], [0.53, 8.85, 33.98], [3.99, 1.16, 33.67], [1.59, 1.15, 33.47], [4.52, 5.19, 32.63], [0.47, 5.26, 32.87], [1.24, 7.35, 32.5], [3.5, 7.36, 32.18], [0.58, 1.92, 31.41], [4.94, 1.52, 31.63], [4.09, 3.55, 30.84], [1.99, 3.81, 31.82], [4.79, 9.29, 30.96], [6.59, 7.82, 30.68], [2.97, 9.4, 29.53], [0.52, 0.08, 29.75]], "relaxed_positions_A": [[6.64, 9.84, 6.57], [6.64, 2.86, 6.59], [1.65, 2.43, 7.43], [1.65, 0.51, 7.57], [1.66, 2.97, 9.24], [1.66, 4.84, 9.36], [6.64, 0.31, 10.27], [6.64, 2.47, 10.32], [0.0, 0.0, 12.38], [0.0, 2.77, 12.43], [1.66, 2.38, 13.36], [1.66, 0.5, 13.48], [1.66, 2.96, 15.13], [1.66, 4.84, 15.25], [0.0, 0.31, 16.18], [0.0, 2.47, 16.22], [0.0, 0.0, 18.3], [0.0, 2.77, 18.35], [1.66, 2.38, 19.27], [1.66, 0.5, 19.39], [1.66, 2.96, 21.05], [1.66, 4.84, 21.16], [0.0, 0.31, 22.09], [0.0, 2.47, 22.14], [6.63, 0.01, 24.2], [6.64, 2.77, 24.27], [1.66, 2.37, 25.19], [1.66, 0.49, 25.26], [1.65, 2.95, 26.98], [1.63, 4.85, 27.02], [0.01, 0.48, 27.9], [0.0, 2.59, 28.11], [6.64, 4.9, 6.57], [6.64, 7.8, 6.59], [1.65, 7.37, 7.43], [1.65, 5.45, 7.57], [1.66, 7.9, 9.24], [1.66, 9.78, 9.36], [6.64, 5.24, 10.27], [6.64, 7.41, 10.32], [0.0, 4.94, 12.38], [0.0, 7.71, 12.43], [1.66, 7.31, 13.36], [1.66, 5.43, 13.48], [1.66, 7.9, 15.13], [1.66, 9.78, 15.25], [0.0, 5.24, 16.18], [0.0, 7.4, 16.22], [0.0, 4.94, 18.3], [0.0, 7.71, 18.35], [1.66, 7.31, 19.27], [1.66, 5.43, 19.39], [1.66, 7.9, 21.05], [1.66, 9.78, 21.16], [0.0, 5.24, 22.09], [0.0, 7.4, 22.14], [-0.01, 4.93, 24.2], [-0.0, 7.73, 24.26], [1.66, 7.31, 25.17], [1.66, 5.43, 25.24], [1.68, 7.88, 26.96], [1.62, 9.81, 27.02], [0.01, 5.23, 27.88], [0.03, 7.26, 28.04], [3.32, 9.84, 6.57], [3.32, 2.86, 6.59], [4.98, 2.43, 7.43], [4.98, 0.51, 7.57], [4.98, 2.97, 9.24], [4.98, 4.84, 9.36], [3.32, 0.31, 10.27], [3.32, 2.47, 10.32], [3.32, 0.0, 12.38], [3.32, 2.77, 12.43], [4.98, 2.38, 13.36], [4.98, 0.5, 13.48], [4.98, 2.96, 15.13], [4.98, 4.84, 15.25], [3.32, 0.31, 16.18], [3.32, 2.47, 16.22], [3.32, 0.0, 18.3], [3.32, 2.77, 18.35], [4.98, 2.38, 19.27], [4.98, 0.5, 19.39], [4.98, 2.96, 21.05], [4.98, 4.84, 21.16], [3.32, 0.31, 22.09], [3.32, 2.47, 22.14], [3.32, 0.0, 24.2], [3.32, 2.77, 24.27], [4.98, 2.36, 25.2], [4.98, 0.48, 25.31], [4.99, 2.95, 26.98], [5.01, 4.86, 27.04], [3.3, 0.5, 27.88], [3.33, 2.8, 28.12], [3.32, 4.9, 6.57], [3.32, 7.8, 6.59], [4.98, 7.37, 7.43], [4.98, 5.45, 7.57], [4.98, 7.9, 9.24], [4.98, 9.78, 9.36], [3.32, 5.24, 10.27], [3.32, 7.41, 10.32], [3.32, 4.94, 12.38], [3.32, 7.71, 12.43], [4.98, 7.31, 13.36], [4.98, 5.43, 13.48], [4.98, 7.9, 15.13], [4.98, 9.78, 15.25], [3.32, 5.24, 16.18], [3.32, 7.4, 16.22], [3.32, 4.94, 18.3], [3.32, 7.71, 18.35], [4.98, 7.31, 19.27], [4.98, 5.43, 19.39], [4.98, 7.9, 21.05], [4.98, 9.78, 21.16], [3.32, 5.24, 22.09], [3.32, 7.4, 22.14], [3.33, 4.93, 24.2], [3.33, 7.72, 24.26], [4.98, 7.32, 25.2], [4.98, 5.45, 25.26], [4.97, 7.89, 27.02], [5.01, 9.8, 27.1], [3.31, 5.15, 27.88], [3.31, 7.21, 28.03], [5.06, 6.29, 53.14], [0.61, 5.91, 53.94], [3.92, 8.34, 53.48], [1.74, 7.7, 52.91], [5.15, 2.74, 51.82], [0.62, 2.56, 52.76], [1.42, 4.59, 52.33], [3.73, 4.44, 52.61], [0.37, 9.01, 51.55], [4.72, 8.87, 51.48], [3.84, 1.03, 50.97], [1.46, 1.2, 51.02], [4.85, 5.23, 50.58], [0.63, 5.3, 50.31], [3.94, 7.42, 49.92], [1.5, 7.55, 49.98], [4.81, 1.8, 48.92], [0.57, 1.76, 48.92], [3.94, 4.02, 48.58], [1.53, 3.92, 48.56], [4.86, 8.22, 47.84], [0.62, 8.21, 47.73], [1.43, 0.42, 47.32], [3.73, 0.39, 47.27], [0.41, 4.71, 46.6], [4.75, 4.69, 46.56], [3.94, 6.76, 46.16], [1.53, 6.76, 46.03], [4.86, 1.19, 45.3], [0.62, 1.09, 45.29], [3.89, 3.35, 44.96], [1.44, 3.33, 44.93], [4.76, 7.39, 43.96], [0.57, 7.38, 43.93], [3.94, 9.64, 43.59], [1.53, 9.54, 43.58], [4.86, 3.97, 42.85], [0.62, 3.96, 42.74], [1.43, 6.04, 42.33], [3.73, 6.01, 42.28], [0.41, 0.47, 41.61], [4.75, 0.44, 41.57], [3.94, 2.52, 41.17], [1.53, 2.51, 41.04], [4.86, 6.81, 40.31], [0.62, 6.71, 40.3], [3.89, 8.97, 39.97], [1.44, 8.95, 39.95], [4.76, 3.15, 38.97], [0.57, 3.13, 38.94], [3.94, 5.39, 38.61], [1.53, 5.29, 38.59], [4.86, 9.59, 37.87], [0.62, 9.58, 37.75], [1.43, 1.79, 37.34], [3.73, 1.77, 37.29], [0.41, 6.09, 36.62], [4.75, 6.06, 36.58], [3.94, 8.14, 36.18], [1.53, 8.13, 36.06], [4.86, 2.56, 35.32], [0.62, 2.46, 35.32], [3.91, 4.72, 34.93], [1.5, 4.68, 35.01], [4.71, 8.7, 33.93], [0.53, 8.86, 34.0], [3.99, 1.14, 33.7], [1.6, 1.16, 33.5], [4.67, 5.27, 32.68], [0.53, 5.21, 32.88], [1.28, 7.33, 32.54], [3.54, 7.39, 32.18], [0.6, 1.86, 31.42], [4.93, 1.55, 31.66], [4.13, 3.59, 30.88], [1.95, 3.75, 31.71], [4.88, 9.37, 30.83], [6.54, 7.74, 30.72], [2.95, 9.45, 29.55], [0.49, 0.01, 29.74]], "largest_force_eV_per_A": 0.035}, "notes_on_the_results": {"warnings": ["The joined cell has rearranged, moving an atom of Se in Cu₃PSe₄ by 1.4 Å, and another search could end elsewhere."]}, "run_times": ["structure search with the learned potential PET-MAD and D3 (208 atoms): 521 s on 16 vCPUs (AMD EPYC).", "r²SCAN+rVV10 potentials and edges of a bulk crystal in our DFT code, 2 runs (8 to 16 atoms): 4 to 9 s each on 16 vCPUs (AMD EPYC).", "HSE06 band edges of a bulk crystal in our DFT code, 2 runs (8 to 16 atoms): 5 to 11 s each on 16 vCPUs (AMD EPYC).", "r²SCAN+rVV10 relaxation of a slab in our DFT code, 3 runs (80 to 208 atoms): 191 to 1,929 s each on 16 vCPUs (Intel Xeon).", "r²SCAN+rVV10 single point of a slab in our DFT code, 3 runs (80 to 208 atoms): 60 to 1,269 s each on 16 vCPUs (Intel Xeon)."]}